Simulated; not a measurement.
{"property": "how strain changes a point defect's energies", "host": "zinc-blende GaP", "formula": "GaP", "defect": "a vacancy of Ga", "symbol": "v_Ga", "method": "Plane-wave PAW DFT, in a supercell of 256 sites with one k-point away from Γ, Gaussian smearing of 0.01 eV and no symmetry, at 0 K and without vibrations, dispersion or spin–orbit coupling. Each charge starts from its own lowest site, structure and spin, which a search of many sites, rebonded shapes and random moves had found in r²SCAN and HSE06, without strain and with an older build. Other low shapes or spins were tried again here, and any that came lower was taken. HSE06 relaxed the atoms to 0.005 eV/Å without strain, and to 0.01 at each strain of the series. DD-r²SCAN and r²SCAN each moved the atoms again, without strain. Each method has its own lattice and elastic constants, and its cutoff's middle is 390 eV in HSE06, 450 eV in DD-r²SCAN and 450 eV in r²SCAN. DD-r²SCAN is a dielectric-dependent global hybrid on r²SCAN, whose 10.7% of exact exchange is the inverse of r²SCAN's optical permittivity. G₀W₀ gives only the slope of the host's gap, on r²SCAN's orbitals and lattice and among 6×6×6 k-points. Each relaxed cell was searched for lower electronic states, with an open shell's net spin held. A strained one starts from the unstrained structure and magnetic order, so another form may come lower under strain. Dipoles come from the stress less the perfect supercell's, averaged over the defect's own symmetry. Charged formation energies have Kumagai and Oba's correction, with r²SCAN's static permittivity and its slope in the strain. Their dipoles take the band edge's own slope, in place of the program's estimated offset.", "known_error": "Against measurements, and as a share of their mean size, HSE06 missed the volumes of 12 dopants in Si, Ge, GaAs and diamond by 20% on average, the pressure shifts of 16 levels in Si, Ge, GaAs and InP by 19%, and the traceless dipoles of 6 defects in Si and diamond by 26%, with every clear sign right. Most of those levels' shifts are largely the band's own. No other host was checked, and so no oxide or nitride.", "definitions": "Strain and stress are positive in tension. The conventional cell's a lies along x and its b in the plane of x and y, and tensors are listed as xx, yy, zz, yz, xz and xy. The elastic dipole is minus the formation energy's slope in the strain, with the atoms' chemical potentials fixed. The relaxation volume is that energy's slope in the pressure, where 1 Å³ is 6.24 meV/GPa. It's the crystal's change of volume at a fixed number of sites. An atom's listed neighbours are only its nearest, and may leave out bonds that are over about a tenth longer. So these volumes and the series leave out the new site that a vacancy's atom may take elsewhere, which its formation volume and enthalpy would include. A charged defect's values depend on where its electrons go, and have the Fermi level tied to the valence band's top unless they name the conduction band. Where a strain splits either edge, dipoles and slopes take its mean, while the series takes the highest valence state and the lowest conduction one. Under biaxial strain the crystal is a film on the named plane with a free face, and under uniaxial stress a bar along the named direction with free sides, both by linear elasticity. Slopes are for the printed orientation under each equivalent plane or direction. The series takes at each sign the one that lowers the energy most, as if the defect could turn. Each charge is oriented and turned by itself, so the difference of two charges' printed slopes needn't be a level's.", "notes": ["By the search it can also take the charge 0, at which it wasn't strained.", "At a biaxial strain of -2% in HSE06, the charge -1 may have changed its form, as an atom moved 0.28 Å and its spin moved.", "At a biaxial strain of -2% in HSE06, the charge -2 may have changed its form, as an atom moved 0.30 Å and its spin moved."], "host_crystal": {"space_group": "F-43m", "a_b_c_Å": {"HSE06": [5.465, 5.465, 5.465], "DD-r²SCAN": [5.444, 5.444, 5.444], "r²SCAN": [5.452, 5.452, 5.452]}, "volume_per_atom_Å3": {"HSE06": 20.4, "DD-r²SCAN": 20.17, "r²SCAN": 20.26}, "bulk_modulus_GPa": {"HSE06": 88, "DD-r²SCAN": 91, "r²SCAN": 88}, "elastic_constants_in_HSE06_GPa": {"C11": 142, "C12": 61, "C44": 72}, "band_gap_eV": {"HSE06": 2.27, "DD-r²SCAN": 2.35, "r²SCAN": 1.85}, "gap_under_pressure_meV_per_GPa": {"HSE06": -20.1, "DD-r²SCAN": -17.8, "r²SCAN": -19.1, "G₀W₀": -13.3}, "dipole_to_add_per_unit_charge_for_the_conduction_band_in_HSE06_eV": [-1.8, -1.8, -1.8, 0.0, 0.0, 0.0]}, "states": [{"charge": -1, "net_spin_μB": 2, "structure_in_HSE06": {"point_group_within_0.04_Å": "mm2", "in_words": "A site of Ga, which in the perfect crystal has 4 neighbours at a mean 2.37 Å, is empty, with 2 P at 2.15 Å and 2 P at 2.40 Å from its middle. The largest moments, in μB, are 0.57 on P and 0.57 on P.", "nearest_atoms_Å": ["P 1.19 1.26 -1.26", "P 1.19 -1.26 1.26", "P -1.38 1.39 1.39", "P -1.38 -1.39 -1.39"]}, "elastic_dipole_eV": {"HSE06": [-6.2, -3.6, -3.6, -2.5, 0.0, 0.0], "DD-r²SCAN": [-6.3, -3.7, -3.7, -2.7, 0.0, 0.0], "r²SCAN": [-6.9, -4.4, -4.4, -2.9, 0.0, 0.0]}, "relaxation_volume_Å3": {"HSE06": -8.2, "DD-r²SCAN": -8.0, "r²SCAN": -9.6}, "relaxation_volume_with_the_Fermi_level_at_the_conduction_band_Å3": {"HSE06": -5.0, "DD-r²SCAN": -5.2, "r²SCAN": -6.5}, "slopes_of_the_formation_energy": {"meV_per_%_of_biaxial_strain": {"(0 0 1), (0 1 0)": {"HSE06": 67, "DD-r²SCAN": 68, "r²SCAN": 76}, "(1 0 0)": {"HSE06": 20, "DD-r²SCAN": 19, "r²SCAN": 29}}, "meV_per_%_of_strain_under_uniaxial_stress": {"[1 1 0], [1 -1 0], [1 0 -1], [1 0 1]": {"HSE06": 33, "DD-r²SCAN": 34, "r²SCAN": 37}, "[0 1 1]": {"HSE06": 35, "DD-r²SCAN": 37, "r²SCAN": 44}, "[0 1 -1]": {"HSE06": -16, "DD-r²SCAN": -18, "r²SCAN": -15}}}}, {"charge": -2, "net_spin_μB": 1, "structure_in_HSE06": {"point_group_within_0.04_Å": "3m", "in_words": "A site of Ga, which in the perfect crystal has 4 neighbours at a mean 2.37 Å, is empty, with 3 P at 2.15 Å and 1 P at 2.40 Å from its middle. The largest moments, in μB, are 0.58 on P.", "nearest_atoms_Å": ["P -1.23 -1.27 -1.23", "P -1.23 1.23 1.27", "P 1.27 1.23 -1.23", "P 1.39 -1.39 1.39"]}, "elastic_dipole_eV": {"HSE06": [-5.7, -5.7, -5.7, 2.0, -2.0, 2.0], "DD-r²SCAN": [-5.6, -5.6, -5.6, 2.1, -2.1, 2.1], "r²SCAN": [-6.0, -6.0, -6.0, 2.2, -2.2, 2.2]}, "relaxation_volume_Å3": {"HSE06": -10.4, "DD-r²SCAN": -9.9, "r²SCAN": -11.0}, "relaxation_volume_with_the_Fermi_level_at_the_conduction_band_Å3": {"HSE06": -4.0, "DD-r²SCAN": -4.2, "r²SCAN": -4.8}, "slopes_of_the_formation_energy": {"meV_per_%_of_biaxial_strain": {"(0 0 1), (0 1 0), (1 0 0)": {"HSE06": 65, "DD-r²SCAN": 64, "r²SCAN": 69}}, "meV_per_%_of_strain_under_uniaxial_stress": {"[1 1 0], [1 0 -1], [0 1 1]": {"HSE06": 12, "DD-r²SCAN": 10, "r²SCAN": 12}, "[1 -1 0], [0 1 -1], [1 0 1]": {"HSE06": 52, "DD-r²SCAN": 53, "r²SCAN": 56}}}}, {"charge": -3, "net_spin_μB": 0, "structure_in_HSE06": {"point_group_within_0.04_Å": "-43m", "in_words": "A site of Ga, which in the perfect crystal has 4 neighbours at a mean 2.37 Å, is empty, with 4 P at 2.15 Å from its middle.", "nearest_atoms_Å": ["P -1.24 -1.24 -1.24", "P 1.24 -1.24 1.24", "P -1.24 1.24 1.24", "P 1.24 1.24 -1.24"]}, "elastic_dipole_eV": {"HSE06": [-6.4, -6.4, -6.4, 0.0, 0.0, 0.0], "DD-r²SCAN": [-6.2, -6.2, -6.2, 0.0, 0.0, 0.0], "r²SCAN": [-6.4, -6.4, -6.4, 0.0, 0.0, 0.0]}, "relaxation_volume_Å3": {"HSE06": -11.7, "DD-r²SCAN": -10.9, "r²SCAN": -11.6}, "relaxation_volume_with_the_Fermi_level_at_the_conduction_band_Å3": {"HSE06": -2.1, "DD-r²SCAN": -2.3, "r²SCAN": -2.4}, "slopes_of_the_formation_energy": {"meV_per_%_of_biaxial_strain": {"(0 0 1), (0 1 0), (1 0 0)": {"HSE06": 73, "DD-r²SCAN": 70, "r²SCAN": 73}}, "meV_per_%_of_strain_under_uniaxial_stress": {"[1 1 0], [1 -1 0], [1 0 -1], [0 1 1], [0 1 -1], [1 0 1]": {"HSE06": 36, "DD-r²SCAN": 35, "r²SCAN": 36}}}}], "levels": [{"transition": "(-1/-2)", "above_the_valence_band_eV": {"HSE06": 0.84, "DD-r²SCAN": 0.88, "r²SCAN": 0.63}, "growth_of_its_distance_from_the_valence_band_meV_per_GPa": {"HSE06": -14, "DD-r²SCAN": -11, "r²SCAN": -9}, "growth_of_its_distance_from_the_conduction_band_meV_per_GPa": {"HSE06": -6, "DD-r²SCAN": -6, "r²SCAN": -11}}, {"transition": "(-2/-3)", "above_the_valence_band_eV": {"HSE06": 1.12, "DD-r²SCAN": 1.17, "r²SCAN": 0.9}, "growth_of_its_distance_from_the_valence_band_meV_per_GPa": {"HSE06": -8, "DD-r²SCAN": -6, "r²SCAN": -4}, "growth_of_its_distance_from_the_conduction_band_meV_per_GPa": {"HSE06": -12, "DD-r²SCAN": -12, "r²SCAN": -15}}], "agreement_of_the_methods": "Each of the defect's volumes and slopes has 3 methods. Of the 20 that aren't close to zero, they agree on every sign, and their range is a median 16% of the largest size. They agree on the order of the charges' volumes.", "series_in_HSE06": {"hydrostatic_pressure": {"volume_change_%": [-1.5, 0.0, 1.5], "pressure_GPa": [1.36, 0.0, -1.27], "band_gap_eV": [2.246, 2.271, 2.295], "charge_-1": {"change_in_formation_energy_meV": [-80, 0, 55], "mean_distance_from_an_empty_site_of_Ga_to_its_neighbours_Å": [2.223, 2.276, 2.326]}, "charge_-2": {"change_in_formation_energy_meV": [-97, 0, 74], "mean_distance_from_an_empty_site_of_Ga_to_its_neighbours_Å": [2.17, 2.214, 2.26]}, "charge_-3": {"change_in_formation_energy_meV": [-107, 0, 85], "mean_distance_from_an_empty_site_of_Ga_to_its_neighbours_Å": [2.115, 2.152, 2.188]}, "(-1/-2)_above_the_valence_band_eV": [0.817, 0.835, 0.854], "(-2/-3)_above_the_valence_band_eV": [1.109, 1.119, 1.13]}, "biaxial_strain_on_(0 0 1)_unless_another_is_named": {"strain_%": [-2.0, -1.0, 0.0, 1.0, 2.0], "stress_GPa": [-3.21, -1.55, 0.0, 1.46, 2.82], "volume_change_per_unit_strain": 1.14, "band_gap_eV": [2.046, 2.16, 2.271, 2.114, 1.959], "rise_of_the_valence_top_beyond_its_mean_slope_meV": [81, 38, 0, 71, 139], "what_spin–orbit_coupling_would_add_to_that_rise_meV": [0, 0, 0, -18, -24], "charge_-1": {"plane": ["(0 0 1)", "(0 0 1)", null, "(1 0 0)", "(1 0 0)"], "change_in_formation_energy_meV": [-362, -132, 0, -62, -141], "mean_distance_from_an_empty_site_of_Ga_to_its_neighbours_Å": [2.142, 2.228, 2.276, 2.311, 2.348]}, "charge_-2": {"change_in_formation_energy_meV": [-398, -162, 0, -93, -206], "mean_distance_from_an_empty_site_of_Ga_to_its_neighbours_Å": [2.118, 2.176, 2.214, 2.246, 2.277]}, "charge_-3": {"change_in_formation_energy_meV": [-437, -201, 0, -150, -312], "mean_distance_from_an_empty_site_of_Ga_to_its_neighbours_Å": [2.099, 2.124, 2.152, 2.18, 2.209]}, "(-1/-2)_above_the_valence_band_eV": [0.799, 0.805, 0.835, 0.805, 0.77], "(-2/-3)_above_the_valence_band_eV": [1.081, 1.08, 1.119, 1.062, 1.014]}, "uniaxial_stress_along_[1 1 0]_unless_another_is_named": {"strain_%": [-1.0, 0.0, 1.0], "stress_GPa": [-1.5, 0.0, 1.44], "volume_change_per_unit_strain": 0.56, "band_gap_eV": [2.175, 2.271, 2.183], "rise_of_the_valence_top_beyond_its_mean_slope_meV": [60, 0, 34], "what_spin–orbit_coupling_would_add_to_that_rise_meV": [-17, 0, -6], "charge_-1": {"direction": ["[0 1 1]", null, "[0 1 -1]"], "change_in_formation_energy_meV": [-102, 0, -53], "mean_distance_from_an_empty_site_of_Ga_to_its_neighbours_Å": [2.254, 2.276, 2.288]}, "charge_-2": {"direction": ["[1 -1 0]", null, "[1 1 0]"], "change_in_formation_energy_meV": [-185, 0, -60], "mean_distance_from_an_empty_site_of_Ga_to_its_neighbours_Å": [2.192, 2.214, 2.228]}, "charge_-3": {"change_in_formation_energy_meV": [-222, 0, -71], "mean_distance_from_an_empty_site_of_Ga_to_its_neighbours_Å": [2.139, 2.152, 2.165]}, "(-1/-2)_above_the_valence_band_eV": [0.752, 0.835, 0.828], "(-2/-3)_above_the_valence_band_eV": [1.083, 1.119, 1.108]}}, "run_times": ["r²SCAN relaxation and search for lower states of the perfect supercell, in the DFT code (256 atoms): 176 s on 32 vCPUs (AMD EPYC).", "r²SCAN relaxation, in the DFT code, 2 runs (255 atoms): 400 to 750 s each on 16 vCPUs (AMD EPYC).", "HSE06 relaxation and search for lower states of the perfect supercell, in the DFT code (256 atoms): 56 s on one H200.", "HSE06 relaxation and search for lower states, in the DFT code, 2 runs (255 atoms): 57 to 95 s each on one H200.", "HSE06 relaxations and searches for lower states under strain of the perfect supercell, in the DFT code, 6 runs (256 atoms): 94 to 171 s each on one H200.", "HSE06 relaxations and searches for lower states under strain of the perfect supercell, in the DFT code (256 atoms): 179 s on one H100.", "HSE06 relaxations and searches for lower states under strain, in the DFT code, 2 runs (255 atoms): 410 to 449 s each on one H100.", "HSE06 relaxation and search for lower states, in the DFT code (255 atoms): 61 s on one H100.", "HSE06 relaxations and searches for lower states under strain, in the DFT code (255 atoms): 434 s on one H200.", "DD-r²SCAN relaxation and search for lower states of the perfect supercell, in the DFT code (256 atoms): 72 s on one H100.", "DD-r²SCAN relaxation and search for lower states, in the DFT code, 2 runs (255 atoms): 75 to 84 s each on one H200.", "DD-r²SCAN relaxation and search for lower states, in the DFT code (255 atoms): 84 s on one H100.", "r²SCAN relaxation and search for lower states, in the DFT code, 3 runs (255 atoms): 164 to 361 s each on 32 vCPUs (AMD EPYC)."]}